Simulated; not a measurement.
{"material": "P4/nmm SrHCl(001) on Cmc2₁ SrBi₂Ta₂O₉(100)", "family": "junctions of semiconductors and insulators", "design": {"substrate": "SrBi2Ta2O9", "film": "SrHCl", "fit": 1}, "method": "One abrupt interface between two stoichiometric slabs in vacuum, at 0 K, with the film strained to the substrate. Indices are on the axes of each space group's standard setting. Each crystal was relaxed beforehand in r²SCAN+rVV10 in VASP. The learned potential PET-MAD ranked its faces and endings, and with D3 chose the arrangement, and but for magnetic metals and some other magnets set the film's thinning and inner displacements and each slab's far face, which DFT holds as they are. r²SCAN+rVV10 in our DFT code (PAW, 480 eV, dipole correction) relaxed up to 6 Å on each side of the interface, and the same atoms of each slab alone, for up to three pairs of endings. The values are those of the pair with the highest work of separation less the cost of its two cuts, which is the potential's less what the bare slabs gain in DFT. Band edges are those of the unstrained bulk crystals in HSE06, plus any spin–orbit shift from r²SCAN in VASP, lined up by the atoms' potentials in each slab's middle, and followed to the interface along any field there.", "check_against_measurements": {"summary": "The valence offsets were compared with published measurements on 103 pairs, whatever face was measured, and the conduction offsets on 40, many of them derived from measured gaps. They were 0.91 and 0.93 eV off (root mean square). Half of the valence offsets were within 0.38 eV, but 19 missed by over 1 eV, and the worst by 3.9 eV. Sorted afterwards, those with a face that is said to be made neutral by a partly filled plane, or with a warning of a field, did no better than predicting no change, and those with a gap of over 6 eV were about 1.2 eV off. The work and the dipole are unchecked. About a fifth of the library was added after this comparison: most of its magnets, ordered alloys and semimetals, every crystal of over 24 atoms, and those with Pr, Nd or a noble gas.", "properties": {"valence offset": {"bar": "missed, with a mean error in a change of 0.92 eV, against a bar of 0.35 and 1.76 for predicting no change", "least_change_taken_as_resolved": "0.95 eV"}, "conduction offset": {"bar": "missed, with a mean error in a change of 0.70 eV, against a bar of 0.35 and 1.42 for predicting no change", "least_change_taken_as_resolved": "0.95 eV"}}}, "known_limit": "Our DFT code often warns that a k-mesh, which is shifted off Γ, lacks the crystal's symmetry. For 107 bulk crystals with that warning, the HSE06 gaps were within 0.1 eV of VASP's. Its effect on the slabs is untested.", "warnings": ["Only those faces of SrBi₂Ta₂O₉ that have small cells were tried, so it may have one of lower energy.", "Nothing tests how far the two crystals would react in time, or whether this interface could be grown. Other faces, endings or oxygen contents can give very different values."], "caution": "Some of these results are doubtful; see the notes after them.", "substrate": {"formula": "SrBi2Ta2O9", "space_group": "Cmc2_1", "lattice_lengths_A": [24.755, 5.533, 5.518], "face": "(100)", "cells_in_the_ending": 1, "outer_planes_before_relaxing": "O₂, Bi₂ at 1.3 Å, O₂ at 2.3 Å (the cut goes through a plane of O₄, and leaves it partly filled, with O₂)", "on_the_relaxed_bare_face": "each element's outermost atom lies at a depth of 0.0 Å for O, 1.1 Å for Bi, 4.2 Å for Ta and 6.3 Å for Sr", "hse06_gap_eV": 3.74, "r2scan_rvv10_gap_without_spin_orbit_coupling_eV": 2.9, "spin_orbit_coupling_included": true, "bare_ionisation_energy_eV": 8.6, "bare_electron_affinity_eV": 4.86}, "film": {"formula": "SrHCl", "space_group": "P4/nmm", "lattice_lengths_A": [4.085, 4.085, 6.942], "face": "(001)", "cells_in_the_ending": 1, "outer_planes_before_relaxing": "Cl, Sr at 1.0 Å, H₂ at 2.4 Å", "on_the_relaxed_bare_face": "each element's outermost atom lies at a depth of 0.0 Å for Cl, 1.2 Å for Sr and 2.7 Å for H", "note": "The lattice lengths are the unstrained crystal's, and the bare levels the strained film's.", "hse06_gap_eV": 5.04, "r2scan_rvv10_gap_without_spin_orbit_coupling_eV": 4.34, "spin_orbit_coupling_included": true, "bare_ionisation_energy_eV": 7.06, "bare_electron_affinity_eV": 2.02}, "fit": "2 cells of SrHCl(001) on 1 of SrBi₂Ta₂O₉(100), with [1-10] along [001], in 30.5 Å² and 92 atoms; the film is strained by −4.2% and −4.5% in the plane and +5.2% along its normal", "values": {"valence_offset_eV": 1.08, "conduction_offset_eV": 2.38, "work_of_separation_J_per_m2": 0.54, "shortest_distance_across_A": 2.84, "interface_dipole_eV": -0.45, "alignment": "staggered (type II), with the lower conduction edge in SrBi₂Ta₂O₉ and the higher valence edge in SrHCl"}, "standard_errors": {}, "definitions": {"valence_offset_eV": "The film's valence edge less the substrate's.", "conduction_offset_eV": "The film's conduction edge less the substrate's.", "work_of_separation_J_per_m2": "The energy to part the interface into two relaxed slabs, with the film still strained.", "shortest_distance_across_A": "The shortest distance between an atom of the substrate and one of the film.", "interface_dipole_eV": "How far joining raises the film's levels against the substrate's, from where a common vacuum level puts them."}, "search": ["the learned potential PET-MAD, with D3's dispersion, relaxed 32 placings, and has a work of separation of 0.62 J/m² for this one", "SrBi₂Ta₂O₉ ends, before relaxing and in one cell of its face, in O₂, Bi₂ at 1.3 Å, O₂ at 2.3 Å (the cut goes through a plane of O₄, and leaves it partly filled, with O₂)", "SrHCl ends, before relaxing and in one cell of its face, in Cl, Sr at 1.0 Å, H₂ at 2.4 Å"], "other_endings": [], "bonding": "shortest distance across 2.84 Å (Sr–O, the film's atom first); contacts within 1.17 times their covalent radii and 0.7 Å of both atoms' shortest: Sr–O 6.6 per nm² at 2.84 Å, Cl–Bi 6.6 per nm² at 2.91 Å", "structure": {"cell_A": [[5.518, 0.0, 0.0], [0.0, 5.533, 0.0], [0.0, 0.0, 60.48]], "symbols": "O O Bi Bi O O Ta Ta O O O O Sr Sr O O O O O O Ta Ta O O Bi Bi O O O O Bi Bi O O Ta Ta O O O O Sr Sr O O O O Ta Ta O O O O Bi Bi O O Cl Sr H H Sr Cl Cl Sr H H Sr Cl Cl Sr H H Sr Cl Cl Sr H H Sr Cl Cl Sr H H Sr Cl Cl Sr H H Sr Cl", "substrate_atoms": 56, "positions_from_the_learned_potential_A": [[1.39, 0.34, 7.07], [4.15, 5.21, 7.07], [5.3, 0.95, 8.18], [2.54, 4.6, 8.17], [2.87, 0.78, 9.48], [0.11, 4.76, 9.48], [2.83, 1.35, 11.28], [0.07, 4.18, 11.28], [4.29, 2.71, 11.22], [1.53, 2.82, 11.22], [1.44, 0.04, 11.74], [4.2, 5.49, 11.74], [2.79, 4.14, 13.36], [0.03, 1.39, 13.36], [0.13, 3.92, 13.36], [2.89, 1.61, 13.36], [4.17, 5.45, 15.07], [1.41, 0.08, 15.07], [1.6, 2.88, 15.46], [4.36, 2.65, 15.46], [0.07, 4.16, 15.46], [2.83, 1.37, 15.46], [0.15, 4.5, 17.31], [2.91, 1.03, 17.31], [2.55, 4.32, 18.3], [5.3, 1.22, 18.3], [1.3, 2.82, 19.51], [4.06, 2.71, 19.51], [4.06, 5.48, 19.58], [1.3, 0.05, 19.58], [5.3, 3.98, 20.79], [2.55, 1.55, 20.79], [2.91, 3.8, 21.78], [0.15, 1.73, 21.78], [2.83, 4.14, 23.63], [0.07, 1.39, 23.63], [4.36, 5.42, 23.63], [1.6, 0.12, 23.63], [1.41, 2.85, 24.02], [4.17, 2.68, 24.02], [2.79, 1.37, 25.73], [0.03, 4.16, 25.73], [0.13, 1.16, 25.73], [2.89, 4.38, 25.73], [4.19, 2.72, 27.34], [1.43, 2.81, 27.33], [0.1, 1.42, 27.78], [2.85, 4.12, 27.78], [1.53, 0.05, 27.9], [4.29, 5.49, 27.9], [0.04, 2.06, 29.58], [2.8, 3.48, 29.58], [3.37, 1.82, 30.89], [0.61, 3.72, 30.89], [4.3, 3.41, 31.9], [1.54, 2.13, 31.9], [1.37, 1.39, 53.41], [4.13, 1.39, 52.2], [2.74, 2.77, 50.74], [2.74, 5.53, 50.74], [1.36, 1.38, 49.28], [4.12, 1.38, 48.14], [1.36, 1.38, 46.02], [4.12, 1.38, 44.9], [2.74, 2.77, 43.43], [2.74, 5.53, 43.43], [1.36, 1.38, 41.96], [4.12, 1.38, 40.84], [1.36, 1.38, 38.72], [4.12, 1.37, 37.54], [2.75, 2.77, 36.12], [2.74, 0.0, 36.13], [1.37, 1.49, 34.61], [4.13, 1.17, 33.69], [4.13, 4.16, 53.41], [1.37, 4.15, 52.2], [5.5, 0.0, 50.74], [5.5, 2.77, 50.74], [4.12, 4.15, 49.28], [1.36, 4.15, 48.14], [4.12, 4.15, 46.02], [1.36, 4.15, 44.9], [5.5, 5.53, 43.43], [5.5, 2.77, 43.43], [4.12, 4.15, 41.96], [1.36, 4.15, 40.84], [4.12, 4.15, 38.72], [1.36, 4.17, 37.54], [5.5, 5.53, 36.13], [5.5, 2.77, 36.12], [4.13, 4.05, 34.61], [1.37, 4.37, 33.69]], "relaxed_positions_A": [[1.39, 0.34, 7.07], [4.15, 5.21, 7.07], [5.3, 0.95, 8.18], [2.54, 4.6, 8.17], [2.87, 0.78, 9.48], [0.11, 4.76, 9.48], [2.83, 1.35, 11.28], [0.07, 4.18, 11.28], [4.29, 2.71, 11.22], [1.53, 2.82, 11.22], [1.44, 0.04, 11.74], [4.2, 5.49, 11.74], [2.79, 4.14, 13.36], [0.03, 1.39, 13.36], [0.13, 3.92, 13.36], [2.89, 1.61, 13.36], [4.17, 5.45, 15.07], [1.41, 0.08, 15.07], [1.6, 2.88, 15.46], [4.36, 2.65, 15.46], [0.07, 4.16, 15.46], [2.83, 1.37, 15.46], [0.15, 4.5, 17.31], [2.91, 1.03, 17.31], [2.55, 4.32, 18.3], [5.3, 1.22, 18.3], [1.3, 2.82, 19.51], [4.06, 2.71, 19.51], [4.06, 5.48, 19.58], [1.3, 0.05, 19.58], [5.3, 3.98, 20.79], [2.55, 1.55, 20.79], [2.91, 3.8, 21.78], [0.15, 1.73, 21.78], [2.83, 4.14, 23.63], [0.07, 1.39, 23.63], [4.36, 5.42, 23.63], [1.6, 0.12, 23.63], [1.41, 2.85, 24.02], [4.17, 2.68, 24.02], [2.79, 1.37, 25.73], [0.03, 4.16, 25.73], [0.13, 1.16, 25.73], [2.89, 4.38, 25.73], [4.2, 2.73, 27.33], [1.44, 2.81, 27.33], [0.1, 1.42, 27.81], [2.86, 4.11, 27.81], [1.52, 0.04, 27.89], [4.28, 5.5, 27.89], [0.04, 2.06, 29.59], [2.8, 3.47, 29.59], [3.37, 1.8, 30.94], [0.61, 3.73, 30.93], [4.29, 3.42, 31.9], [1.53, 2.11, 31.9], [1.35, 1.39, 53.4], [4.11, 1.39, 52.19], [2.73, 2.77, 50.73], [2.73, 5.53, 50.73], [1.34, 1.39, 49.26], [4.11, 1.39, 48.13], [1.35, 1.38, 46.01], [4.11, 1.38, 44.89], [2.73, 2.77, 43.42], [2.73, 5.53, 43.42], [1.35, 1.38, 41.95], [4.11, 1.39, 40.83], [1.35, 1.38, 38.71], [4.11, 1.37, 37.6], [2.73, 2.77, 36.14], [2.72, -0.0, 36.14], [1.35, 1.47, 34.66], [4.11, 1.17, 33.67], [4.11, 4.16, 53.4], [1.35, 4.16, 52.19], [5.49, 0.0, 50.73], [5.48, 2.77, 50.73], [4.1, 4.15, 49.26], [1.35, 4.15, 48.13], [4.11, 4.15, 46.01], [1.35, 4.15, 44.89], [5.49, 5.53, 43.42], [5.49, 2.77, 43.42], [4.11, 4.15, 41.95], [1.35, 4.15, 40.83], [4.11, 4.15, 38.71], [1.35, 4.16, 37.6], [5.48, 5.54, 36.14], [5.49, 2.77, 36.14], [4.11, 4.06, 34.66], [1.35, 4.37, 33.67]], "largest_force_eV_per_A": 0.056}, "notes_on_the_results": {"warnings": ["SrBi₂Ta₂O₉'s bare levels, and so the dipole, are those of its partly filled plane, and may be far from a real surface's. So may the line-up, where the crystals hardly bond."]}, "run_times": ["structure search with the learned potential PET-MAD and D3 (92 atoms): 304 s on 16 vCPUs (AMD EPYC).", "r²SCAN+rVV10 potentials and edges of a bulk crystal in our DFT code, 2 runs (6 to 28 atoms): 6 to 16 s each on 16 vCPUs (AMD EPYC).", "HSE06 band edges of a bulk crystal in our DFT code (28 atoms): 33 s on 60 vCPUs (AMD EPYC).", "HSE06 band edges of a bulk crystal in our DFT code (6 atoms): 14 s on 16 vCPUs (Intel Xeon).", "r²SCAN+rVV10 relaxation of a slab in our DFT code, 3 runs (36 to 92 atoms): 21 to 275 s each on 16 vCPUs (AMD EPYC).", "r²SCAN+rVV10 single point of a slab in our DFT code, 3 runs (36 to 92 atoms): 19 to 59 s each on 16 vCPUs (AMD EPYC)."]}